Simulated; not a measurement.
{"property": "how strain changes a point defect's energies", "host": "germanium", "formula": "Ge", "defect": "C on a site of Ge paired with N on a site of Ge", "symbol": "C_Ge–N_Ge", "method": "Plane-wave PAW DFT, in a supercell of 256 sites with one k-point away from Γ, Gaussian smearing of 0.01 eV and no symmetry, at 0 K and without vibrations, dispersion or spin–orbit coupling. Each charge starts from its own lowest site, structure and spin, which a search of many sites, rebonded shapes and random moves had found in r²SCAN and HSE06, without strain and with an older build. Other low shapes or spins were tried again here, and any that came lower was taken. HSE06 relaxed the atoms to 0.005 eV/Å without strain, and to 0.01 at each strain of the series. DD-r²SCAN and r²SCAN each moved the atoms again, without strain. Each method has its own lattice and elastic constants, and its cutoff's middle is 510 eV in HSE06, 570 eV in DD-r²SCAN and 570 eV in r²SCAN. DD-r²SCAN is a dielectric-dependent global hybrid on r²SCAN, whose 5.8% of exact exchange is the inverse of r²SCAN's optical permittivity. Each relaxed cell was searched for lower electronic states, with an open shell's net spin held. A strained one starts from the unstrained structure and magnetic order, so another form may come lower under strain. Dipoles come from the stress less the perfect supercell's, averaged over the defect's own symmetry. Charged formation energies have Kumagai and Oba's correction, with r²SCAN's static permittivity and its slope in the strain. Their dipoles take the band edge's own slope, in place of the program's estimated offset.", "known_error": "Against measurements, and as a share of their mean size, HSE06 missed the volumes of 12 dopants in Si, Ge, GaAs and diamond by 20% on average, the pressure shifts of 16 levels in Si, Ge, GaAs and InP by 19%, and the traceless dipoles of 6 defects in Si and diamond by 26%, with every clear sign right. Most of those levels' shifts are largely the band's own. No other host was checked, and so no oxide or nitride.", "definitions": "Strain and stress are positive in tension. The conventional cell's a lies along x and its b in the plane of x and y, and tensors are listed as xx, yy, zz, yz, xz and xy. The elastic dipole is minus the formation energy's slope in the strain, with the atoms' chemical potentials fixed. The relaxation volume is that energy's slope in the pressure, where 1 Å³ is 6.24 meV/GPa. It's the crystal's change of volume at a fixed number of sites. An atom's listed neighbours are only its nearest, and may leave out bonds that are over about a tenth longer. A charged defect's values depend on where its electrons go, and have the Fermi level tied to the valence band's top unless they name the conduction band. Where a strain splits either edge, dipoles and slopes take its mean, while the series takes the highest valence state and the lowest conduction one. Germanium's gap and conduction edge are taken at L, as in the real crystal, though a method can put Γ lower. Under biaxial strain the crystal is a film on the named plane with a free face, and under uniaxial stress a bar along the named direction with free sides, both by linear elasticity. Slopes are for the printed orientation under each equivalent plane or direction. The series takes at each sign the one that lowers the energy most, as if the defect could turn. Each charge is oriented and turned by itself, so the difference of two charges' printed slopes needn't be a level's.", "notes": ["In this host relaxation volumes, and the slopes that follow from them, depend on the supercell's size. In r²SCAN a larger supercell changed 9 of 13 tested states' relaxation volumes in this host by 12 to 36%.", "By the search it can also take the charge -3, at which it wasn't strained."], "host_crystal": {"space_group": "Fd-3m", "a_b_c_Å": {"HSE06": [5.686, 5.686, 5.686], "DD-r²SCAN": [5.667, 5.667, 5.667], "r²SCAN": [5.676, 5.676, 5.676]}, "volume_per_atom_Å3": {"HSE06": 22.98, "DD-r²SCAN": 22.75, "r²SCAN": 22.86}, "bulk_modulus_GPa": {"HSE06": 72, "DD-r²SCAN": 74, "r²SCAN": 72}, "elastic_constants_in_HSE06_GPa": {"C11": 128, "C12": 44, "C44": 68}, "band_gap_eV": {"HSE06": 0.74, "DD-r²SCAN": 0.67, "r²SCAN": 0.43}, "gap_under_pressure_meV_per_GPa": {"HSE06": 51.2, "DD-r²SCAN": 48.4, "r²SCAN": 46.5}, "dipole_to_add_per_unit_charge_for_the_conduction_band_in_HSE06_eV": [3.7, 3.7, 3.7, 0.0, 0.0, 0.0]}, "states": [{"charge": 0, "net_spin_μB": 1, "structure_in_HSE06": {"point_group_within_0.04_Å": "3m", "in_words": "One C has 3 Ge at 1.99 Å, and lies 0.62 Å from a site of Ge, which in the perfect crystal has 4 neighbours at a mean 2.46 Å. One N has 3 Ge at 1.94 Å, and lies 0.58 Å from a site of Ge, which in the perfect crystal has 4 neighbours at a mean 2.46 Å. The host's other largest moves are Ge by 0.41 Å, Ge by 0.41 Å, Ge by 0.41 Å and Ge by 0.35 Å. The largest moments, in μB, are 0.53 on C.", "nearest_atoms_Å": ["C -1.06 1.06 -1.06", "N 1.06 -1.06 1.06", "Ge 2.01 -2.01 -0.34", "Ge -0.34 -2.01 2.01", "Ge 2.01 0.34 2.01", "Ge -2.00 2.00 0.42", "Ge -2.00 -0.42 -2.00", "Ge 0.42 2.00 -2.00"]}, "Bader_charges_and_volumes_in_HSE06": "C -1.19 e and 18.7 Å³; N -1.52 e and 18.0 Å³", "elastic_dipole_eV": {"HSE06": [-16.7, -16.7, -16.7, -8.5, 8.5, -8.5], "DD-r²SCAN": [-16.4, -16.4, -16.4, -8.3, 8.3, -8.3], "r²SCAN": [-16.0, -16.0, -16.0, -8.0, 8.0, -8.0]}, "relaxation_volume_Å3": {"HSE06": -37.1, "DD-r²SCAN": -35.7, "r²SCAN": -35.7}, "slopes_of_the_formation_energy": {"meV_per_%_of_biaxial_strain": {"(0 0 1), (0 1 0), (1 0 0)": {"HSE06": 218, "DD-r²SCAN": 214, "r²SCAN": 208}}, "meV_per_%_of_strain_under_uniaxial_stress": {"[1 1 0], [1 0 -1], [0 1 1]": {"HSE06": 193, "DD-r²SCAN": 189, "r²SCAN": 183}, "[1 -1 0], [1 0 1], [0 1 -1]": {"HSE06": 20, "DD-r²SCAN": 20, "r²SCAN": 21}}}}, {"charge": -1, "net_spin_μB": 0, "structure_in_HSE06": {"point_group_within_0.04_Å": "3m", "in_words": "One C has 3 Ge at 1.94 Å, and lies 0.52 Å from a site of Ge, which in the perfect crystal has 4 neighbours at a mean 2.46 Å. One N has 3 Ge at 1.93 Å, and lies 0.64 Å from a site of Ge, which in the perfect crystal has 4 neighbours at a mean 2.46 Å. The host's other largest moves are Ge by 0.41 Å, Ge by 0.41 Å, Ge by 0.41 Å and Ge by 0.40 Å.", "nearest_atoms_Å": ["C -1.04 -1.04 1.04", "N 1.04 1.04 -1.04", "Ge 1.97 -0.38 -1.97", "Ge -0.38 1.97 -1.97", "Ge 1.97 1.97 0.38", "Ge -2.01 -2.01 -0.33", "Ge -2.01 0.34 2.01", "Ge 0.33 -2.01 2.01"]}, "Bader_charges_and_volumes_in_HSE06": "C -1.40 e and 19.4 Å³; N -1.52 e and 17.5 Å³", "elastic_dipole_eV": {"HSE06": [-17.1, -17.1, -17.1, -8.9, -8.9, 8.9], "DD-r²SCAN": [-16.7, -16.7, -16.7, -8.6, -8.6, 8.6], "r²SCAN": [-16.1, -16.1, -16.1, -8.1, -8.1, 8.1]}, "relaxation_volume_Å3": {"HSE06": -37.9, "DD-r²SCAN": -36.4, "r²SCAN": -35.9}, "relaxation_volume_with_the_Fermi_level_at_the_conduction_band_Å3": {"HSE06": -46.1, "DD-r²SCAN": -44.1, "r²SCAN": -43.4}, "slopes_of_the_formation_energy": {"meV_per_%_of_biaxial_strain": {"(0 0 1), (0 1 0), (1 0 0)": {"HSE06": 223, "DD-r²SCAN": 218, "r²SCAN": 210}}, "meV_per_%_of_strain_under_uniaxial_stress": {"[1 1 0], [1 0 -1], [0 1 -1]": {"HSE06": 18, "DD-r²SCAN": 19, "r²SCAN": 20}, "[1 -1 0], [0 1 1], [1 0 1]": {"HSE06": 200, "DD-r²SCAN": 194, "r²SCAN": 186}}}}, {"charge": -2, "net_spin_μB": 1, "structure_in_HSE06": {"point_group_within_0.04_Å": "1", "in_words": "One N lies between the sites, with 1 C at 1.23 Å and 1 Ge at 1.85 Å. One C has 1 N at 1.23 Å and 2 Ge at 2.05 to 2.11 Å, and lies 0.64 Å from a site of Ge, which in the perfect crystal has 4 neighbours at a mean 2.46 Å. A site of Ge, which in the perfect crystal has 4 neighbours at a mean 2.46 Å, is empty, with 3 Ge at 2.03 to 2.06 Å, 1 C at 3.01 Å and 1 N at 3.06 Å from its middle. The host's other largest moves are Ge by 0.46 Å, Ge by 0.43 Å and Ge by 0.43 Å. The largest moments, in μB, are 0.19 on Ge and 0.14 on Ge.", "nearest_atoms_Å": ["N 0.01 0.99 0.66", "C -1.01 0.34 0.41", "Ge 1.20 1.62 1.92", "Ge -0.19 -2.47 -2.25", "Ge 2.30 -2.44 0.05", "Ge -2.00 1.35 -1.07", "Ge 2.30 -0.20 -2.20", "Ge -1.84 -1.19 1.60"]}, "Bader_charges_and_volumes_in_HSE06": "N -1.49 e and 17.1 Å³; C +0.29 e and 12.1 Å³", "elastic_dipole_eV": {"HSE06": [0.8, -10.1, -8.3, 7.9, 4.4, 1.3], "DD-r²SCAN": [0.8, -10.2, -8.3, 7.5, 4.8, 1.7], "r²SCAN": [0.6, -10.0, -8.2, 7.3, 4.7, 1.6]}, "relaxation_volume_Å3": {"HSE06": -13.0, "DD-r²SCAN": -12.8, "r²SCAN": -13.0}, "relaxation_volume_with_the_Fermi_level_at_the_conduction_band_Å3": {"HSE06": -29.4, "DD-r²SCAN": -28.4, "r²SCAN": -27.9}, "slopes_of_the_formation_energy": {"meV_per_%_of_biaxial_strain": {"(0 0 1)": {"HSE06": 35, "DD-r²SCAN": 36, "r²SCAN": 36}, "(0 1 0)": {"HSE06": 4, "DD-r²SCAN": 4, "r²SCAN": 6}, "(1 0 0)": {"HSE06": 190, "DD-r²SCAN": 191, "r²SCAN": 186}}, "meV_per_%_of_strain_under_uniaxial_stress": {"[1 1 0]": {"HSE06": 3, "DD-r²SCAN": 0, "r²SCAN": 2}, "[1 -1 0]": {"HSE06": 31, "DD-r²SCAN": 35, "r²SCAN": 34}, "[1 0 -1]": {"HSE06": 47, "DD-r²SCAN": 51, "r²SCAN": 50}, "[0 1 1]": {"HSE06": 12, "DD-r²SCAN": 17, "r²SCAN": 17}, "[1 0 1]": {"HSE06": -43, "DD-r²SCAN": -47, "r²SCAN": -45}, "[0 1 -1]": {"HSE06": 173, "DD-r²SCAN": 170, "r²SCAN": 166}}}}], "levels": [{"transition": "(0/-1)", "above_the_valence_band_eV": {"HSE06": 0.34, "DD-r²SCAN": 0.3, "r²SCAN": 0.17}, "growth_of_its_distance_from_the_valence_band_meV_per_GPa": {"HSE06": -5, "DD-r²SCAN": -4, "r²SCAN": -1}, "growth_of_its_distance_from_the_conduction_band_meV_per_GPa": {"HSE06": 56, "DD-r²SCAN": 52, "r²SCAN": 48}}, {"transition": "(-1/-2)", "above_the_valence_band_eV": {"HSE06": 0.46, "DD-r²SCAN": 0.43, "r²SCAN": 0.27}, "growth_of_its_distance_from_the_valence_band_meV_per_GPa": {"HSE06": 156, "DD-r²SCAN": 147, "r²SCAN": 143}, "growth_of_its_distance_from_the_conduction_band_meV_per_GPa": {"HSE06": -104, "DD-r²SCAN": -98, "r²SCAN": -96}}], "agreement_of_the_methods": "Each of the defect's volumes and slopes has 3 methods. Of the 22 that aren't close to zero, they agree on every sign, and their range is a median 7% of the largest size. They agree on the order of the charges' volumes.", "series_in_HSE06": {"hydrostatic_pressure": {"volume_change_%": [-1.5, 0.0, 1.5], "pressure_GPa": [1.12, 0.0, -1.04], "band_gap_eV": [0.796, 0.74, 0.686], "charge_0": {"change_in_formation_energy_meV": [-258, 0, 243], "mean_distance_from_C_to_its_3_nearest_Ge_Å": [1.984, 1.991, 1.999], "mean_distance_from_N_to_its_3_nearest_Ge_Å": [1.935, 1.941, 1.947]}, "charge_-1": {"change_in_formation_energy_meV": [-266, 0, 249], "mean_distance_from_C_to_its_3_nearest_Ge_Å": [1.938, 1.943, 1.948], "mean_distance_from_N_to_its_3_nearest_Ge_Å": [1.927, 1.934, 1.94]}, "charge_-2": {"change_in_formation_energy_meV": [-102, 0, 79], "mean_distance_from_N_to_its_1_nearest_C_Å": [1.234, 1.233, 1.231], "mean_distance_from_C_to_its_1_nearest_N_Å": [1.234, 1.233, 1.231]}, "(0/-1)_above_the_valence_band_eV": [0.334, 0.342, 0.348], "(-1/-2)_above_the_valence_band_eV": [0.621, 0.458, 0.289], "notes": ["At +1.5%, the two levels of the charge -1 are in reverse order, so it isn't stable at any Fermi level there."]}, "biaxial_strain_on_(0 0 1)_unless_another_is_named": {"strain_%": [-2.0, -1.0, 0.0, 1.0, 2.0], "stress_GPa": [-3.05, -1.47, 0.0, 1.36, 2.62], "volume_change_per_unit_strain": 1.3, "band_gap_eV": [0.714, 0.735, 0.74, 0.598, 0.45], "rise_of_the_valence_top_beyond_its_mean_slope_meV": [102, 49, 0, 90, 178], "what_spin–orbit_coupling_would_add_to_that_rise_meV": [1, 1, 0, -35, -53], "charge_0": {"change_in_formation_energy_meV": [-481, -229, 0, 207, 394], "mean_distance_from_C_to_its_3_nearest_Ge_Å": [1.976, 1.984, 1.991, 1.997, 2.004], "mean_distance_from_N_to_its_3_nearest_Ge_Å": [1.93, 1.936, 1.941, 1.946, 1.951]}, "charge_-1": {"change_in_formation_energy_meV": [-598, -284, 0, 121, 222], "mean_distance_from_C_to_its_3_nearest_Ge_Å": [1.934, 1.939, 1.943, 1.948, 1.953], "mean_distance_from_N_to_its_3_nearest_Ge_Å": [1.922, 1.928, 1.934, 1.939, 1.945]}, "charge_-2": {"plane": ["(1 0 0)", "(1 0 0)", null, "(0 1 0)", "(0 1 0)"], "change_in_formation_energy_meV": [-684, -313, 0, -191, -406], "mean_distance_from_N_to_its_1_nearest_C_Å": [1.237, 1.235, 1.233, 1.233, 1.232], "mean_distance_from_C_to_its_1_nearest_N_Å": [1.237, 1.235, 1.233, 1.233, 1.232]}, "(0/-1)_above_the_valence_band_eV": [0.226, 0.287, 0.342, 0.256, 0.17], "(-1/-2)_above_the_valence_band_eV": [0.372, 0.429, 0.458, 0.146, -0.169], "notes": ["At +1% and +2%, the two levels of the charge -1 are in reverse order, so it isn't stable at any Fermi level there.", "At +2%, (-1/-2) lies in the valence band, so the charge -1 isn't stable in the gap there, though the supercell holds it."]}, "uniaxial_stress_along_[1 1 0]_unless_another_is_named": {"strain_%": [-1.0, 0.0, 1.0], "stress_GPa": [-1.42, 0.0, 1.35], "volume_change_per_unit_strain": 0.64, "band_gap_eV": [0.639, 0.74, 0.615], "rise_of_the_valence_top_beyond_its_mean_slope_meV": [68, 0, 43], "what_spin–orbit_coupling_would_add_to_that_rise_meV": [-26, 0, -11], "charge_0": {"direction": ["[1 1 0]", null, "[1 -1 0]"], "change_in_formation_energy_meV": [-197, 0, 14], "mean_distance_from_C_to_its_3_nearest_Ge_Å": [1.986, 1.991, 1.993], "mean_distance_from_N_to_its_3_nearest_Ge_Å": [1.937, 1.941, 1.942]}, "charge_-1": {"direction": ["[1 -1 0]", null, "[1 1 0]"], "change_in_formation_energy_meV": [-273, 0, -30], "mean_distance_from_C_to_its_3_nearest_Ge_Å": [1.94, 1.943, 1.944], "mean_distance_from_N_to_its_3_nearest_Ge_Å": [1.929, 1.934, 1.935]}, "charge_-2": {"direction": ["[0 1 -1]", null, "[1 0 1]"], "change_in_formation_energy_meV": [-324, 0, -138], "mean_distance_from_N_to_its_1_nearest_C_Å": [1.234, 1.233, 1.233], "mean_distance_from_C_to_its_1_nearest_N_Å": [1.234, 1.233, 1.233]}, "(0/-1)_above_the_valence_band_eV": [0.266, 0.342, 0.298], "(-1/-2)_above_the_valence_band_eV": [0.408, 0.458, 0.351]}}, "run_times": ["HSE06 relaxation and search for lower states of the perfect supercell, in the DFT code (256 atoms): 115 s on one H200.", "HSE06 relaxation and search for lower states, in the DFT code, 3 runs (256 atoms): 140 to 233 s each on one H100.", "HSE06 relaxations and searches for lower states under strain of the perfect supercell, in the DFT code, 3 runs (256 atoms): 223 to 445 s each on one H100.", "HSE06 relaxations and searches for lower states under strain of the perfect supercell, in the DFT code, 5 runs (256 atoms): 217 to 415 s each on one H200.", "HSE06 relaxations and searches for lower states under strain, in the DFT code, 3 runs (256 atoms): 1,086 to 1,141 s each on one H100.", "r²SCAN relaxation and search for lower states of the perfect supercell, in the DFT code (256 atoms): 295 s on 32 vCPUs (AMD EPYC).", "r²SCAN relaxation, in the DFT code, 2 runs (256 atoms): 331 to 776 s each on 32 vCPUs (AMD EPYC 9755).", "DD-r²SCAN relaxation and search for lower states of the perfect supercell, in the DFT code (256 atoms): 132 s on one H200.", "DD-r²SCAN relaxation and search for lower states, in the DFT code, 3 runs (256 atoms): 168 to 200 s each on one H100.", "r²SCAN relaxation and search for lower states, in the DFT code, 3 runs (256 atoms): 1,436 to 1,806 s each on 32 vCPUs (AMD EPYC 9755)."]}